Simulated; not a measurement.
{"series": "Local modes of v_C–H_i(-1) across hosts", "what_changes": "the host", "about": "These values are gathered from the members' own records, and the series may have further members that aren't given here. A pair of members is compared in the methods that have both. The methods disagree on it if two put it in opposite orders, each by more than any stated margin, and it's otherwise too close to tell if one is within that margin. Signs are counted likewise. A percentage is null where the mean size is within the margin. Agreement between methods doesn't show that they're right.", "quantities": [{"quantity": "the harmonic wavenumber of the highest local vibrational mode of the defect's light atoms and their neighbours, in cm⁻¹", "methods_and_checks": ["Plane-wave PAW DFT in VASP, by finite displacements, in cells of 64 to 224 sites. Each method relaxes the defect itself, on one fixed lattice. A mode counts as local only outside the host's phonon bands, so a defect with none may still vibrate faster than one whose mode lies in a gap between them. Another method's value is for the mode that is highest in r²SCAN, though it may not be that method's own highest. It's r²SCAN's value times their ratio, which may be from a smaller cell or fewer k-points. A small v is a vacancy. For modes of H, r²SCAN passed a check against 43 measured lines, mostly stretches, in Si, Ge, III–V and II–VI compounds and oxides. Taking the anharmonic fundamental where one is given, it was 3.3% off on average and 12% at worst, and its changes between defects in one host were 15% off, with the right sign in all 61 that were over 3%. Ten of those stretches have only a harmonic value, which was 5% too high on average. With the same anharmonic shifts, HSE06 was about 4% off (mostly too high), PBEsol 6% (mostly too low) and RPBE 3%."], "members": [{"member": "4H-SiC", "note": "In r²SCAN it lies 75% above the host's phonon bands. The light atom with the largest share is H (97%), which is nearest to Si at 1.59 Å and Si at 1.64 Å.", "r²SCAN": 1678.0, "HSE06": 1482.0, "PBEsol": 1629.0, "RPBE": 1643.0}, {"member": "diamond", "note": "In r²SCAN it lies 128% above the host's phonon bands. The light atom with the largest share is H (92%), which is nearest to C at 1.07 Å.", "r²SCAN": 3072.0, "HSE06": 3110.0, "PBEsol": 2927.0, "RPBE": 3031.0}], "agreement": {"margin": 10.0, "all methods": {"on_each_member's_sign": {"agree": 2, "disagree": 0}, "on_each_pair's_order": {"agree": 1, "disagree": 0}}, "HSE06 against r²SCAN": {"on_each_member's_sign": {"agree": 2, "disagree": 0}, "on_each_pair's_order": {"agree": 1, "disagree": 0}, "mean_difference": -79.0, "mean_absolute_difference_as_percent_of_the_mean_size": 4.9, "mean_absolute_difference_in_changes_between_members_as_percent_of_their_mean_size": 16.8}, "PBEsol against r²SCAN": {"on_each_member's_sign": {"agree": 2, "disagree": 0}, "on_each_pair's_order": {"agree": 1, "disagree": 0}, "mean_difference": -97.0, "mean_absolute_difference_as_percent_of_the_mean_size": 4.1, "mean_absolute_difference_in_changes_between_members_as_percent_of_their_mean_size": 6.9}, "RPBE against r²SCAN": {"on_each_member's_sign": {"agree": 2, "disagree": 0}, "on_each_pair's_order": {"agree": 1, "disagree": 0}, "mean_difference": -38.0, "mean_absolute_difference_as_percent_of_the_mean_size": 1.6, "mean_absolute_difference_in_changes_between_members_as_percent_of_their_mean_size": 0.4}}}]}